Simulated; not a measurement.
{"series": "Adsorption of the compounds MCl5 on hydroxylated bixbyite In₂O₃(111), with 3.4 bridging OH per nm²", "what_changes": "the central atom M", "about": "These values are gathered from the members' own records, and the series may have further members that aren't given here. A pair of members is compared in the methods that have both. The methods disagree on it if two put it in opposite orders, each by more than any stated margin, and it's otherwise too close to tell if one is within that margin. Signs are counted likewise. A percentage is null where the mean size is within the margin. Agreement between methods doesn't show that they're right.", "quantities": [{"quantity": "adsorption energy, in eV", "methods_and_checks": ["Plane-wave PAW DFT, with one adsorbate in a periodic slab's cell. A learned potential proposed the poses, r²SCAN+rVV10 relaxed the best, and the other functionals took its lowest structure, which they relaxed again on metals and left as it was elsewhere, so another form may be lower in them. Each value is for the lowest structure found in which the adsorbate stays whole, counted from the clean slab and the free adsorbate, and is negative for binding. A member that reacted in every start, or in effect in its lowest structure, is missing. Reactions weren't searched for and no barrier was calculated, so a member with no remark on a lower product may be only metastable too. Members can also differ in their cell, as each one's coverage shows, and unlike surfaces in their slab's thickness and in how fully they're ended."], "members": [{"member": "MoCl5", "note": "0.6 per nm²; Mo bonded to the surface's O at 1.73 Å, with 1 Mo–Cl bond much stretched, with 1 In–O and 1 O–H bonds of the slab opened; the search also met a lower product of a reaction, at -4.29 eV in r²SCAN+rVV10; its class is unchecked against measurements; its own record has a doubt", "r²SCAN+rVV10": -3.7, "rev-vdW-DF2": -3.05, "RPBE-D3": -3.08, "HSE06-D3": -4.02, "ωB97M-V": -3.97}, {"member": "TaCl5", "note": "0.6 per nm²; Ta bonded to the surface's O at 1.80 Å, with 1 In–O and 1 O–H bonds of the slab opened; its class is unchecked against measurements", "r²SCAN+rVV10": -3.24, "rev-vdW-DF2": -2.62, "RPBE-D3": -2.52, "HSE06-D3": -3.51, "ωB97M-V": -3.43}, {"member": "WCl5", "note": "0.6 per nm²; W bonded to the surface's O at 1.75 Å, with 1 In–O and 1 O–H bonds of the slab opened; its class is unchecked against measurements; its own record has a doubt", "r²SCAN+rVV10": -3.74, "rev-vdW-DF2": -3.19, "RPBE-D3": -3.11, "HSE06-D3": -4.12}], "agreement": {"margin": 0.05, "all methods": {"on_each_member's_sign": {"agree": 3, "disagree": 0}, "on_each_pair's_order": {"agree": 2, "disagree": 0, "too_close_to_tell": 1}}, "rev-vdW-DF2 against r²SCAN+rVV10": {"on_each_member's_sign": {"agree": 3, "disagree": 0}, "on_each_pair's_order": {"agree": 2, "disagree": 0, "too_close_to_tell": 1}, "mean_difference": 0.607, "mean_absolute_difference_as_percent_of_the_mean_size": 17.0, "mean_absolute_difference_in_changes_between_members_as_percent_of_their_mean_size": 20.0}, "RPBE-D3 against r²SCAN+rVV10": {"on_each_member's_sign": {"agree": 3, "disagree": 0}, "on_each_pair's_order": {"agree": 2, "disagree": 0, "too_close_to_tell": 1}, "mean_difference": 0.657, "mean_absolute_difference_as_percent_of_the_mean_size": 18.4, "mean_absolute_difference_in_changes_between_members_as_percent_of_their_mean_size": 20.0}, "HSE06-D3 against r²SCAN+rVV10": {"on_each_member's_sign": {"agree": 3, "disagree": 0}, "on_each_pair's_order": {"agree": 2, "disagree": 0, "too_close_to_tell": 1}, "mean_difference": -0.323, "mean_absolute_difference_as_percent_of_the_mean_size": 9.1, "mean_absolute_difference_in_changes_between_members_as_percent_of_their_mean_size": 22.0}, "ωB97M-V against r²SCAN+rVV10": {"on_each_member's_sign": {"agree": 2, "disagree": 0}, "on_each_pair's_order": {"agree": 1, "disagree": 0}, "mean_difference": -0.23, "mean_absolute_difference_as_percent_of_the_mean_size": 6.6, "mean_absolute_difference_in_changes_between_members_as_percent_of_their_mean_size": 17.4}}}]}